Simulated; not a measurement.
{"series": "S replaced by O, on a monolayer of MoS₂", "what_changes": "the coverage", "about": "These values are gathered from the members' own records, and the series may have further members that aren't given here. A pair of members is compared in the methods that have both. The methods disagree on it if two put it in opposite orders, each by more than any stated margin, and it's otherwise too close to tell if one is within that margin. Signs are counted likewise. A percentage is null where the mean size is within the margin. Agreement between methods doesn't show that they're right.", "quantities": [{"quantity": "the mean energy of S(surface) + H₂O(g) → O(surface) + H₂S(g), in eV", "methods_and_checks": ["r²SCAN+rVV10, on the lowest structures that a search on learned potentials and DFT's relaxations found. A mean or a change counts from the starting surface. RPBE, rev-vdW-DF2 and HSE06 are single points on the r²SCAN+rVV10 structures and lattice, and of those only rev-vdW-DF2 has dispersion. The cell keeps the untreated lattice, so a modified layer can be strained. Energies have no zero-point, thermal or spin–orbit terms, and none is a barrier. These values haven't been checked against measurements."], "members": [{"member": "0.7 per nm², or 1/16 for each (1×1) cell of the unreconstructed face", "note": "The added atoms lie on the surface, and break none of its back bonds.", "r²SCAN+rVV10": 1.1, "RPBE": 0.9, "rev-vdW-DF2": 1.11, "HSE06": 1.39}, {"member": "2.9 per nm², or 1/4 for each (1×1) cell of the unreconstructed face", "note": "The added atoms lie on the surface, and break none of its back bonds.", "r²SCAN+rVV10": 1.16, "RPBE": 0.95, "rev-vdW-DF2": 1.15, "HSE06": 1.44}, {"member": "5.7 per nm², or 1/2 for each (1×1) cell of the unreconstructed face", "note": "The added atoms lie on the surface, and break none of its back bonds.", "r²SCAN+rVV10": 1.24, "RPBE": 1.02, "rev-vdW-DF2": 1.22, "HSE06": 1.52}, {"member": "8.6 per nm², or 3/4 for each (1×1) cell of the unreconstructed face", "note": "The added atoms lie on the surface, and break none of its back bonds.", "r²SCAN+rVV10": 1.34, "RPBE": 1.1, "rev-vdW-DF2": 1.3, "HSE06": 1.6}, {"member": "11.5 per nm², or 1 for each (1×1) cell of the unreconstructed face", "note": "The added atoms lie on the surface, and break none of its back bonds.", "r²SCAN+rVV10": 1.42, "RPBE": 1.17, "rev-vdW-DF2": 1.37, "HSE06": 1.68}], "agreement": {"margin": 0.03, "all methods": {"on_each_member's_sign": {"agree": 5, "disagree": 0}, "on_each_pair's_order": {"agree": 10, "disagree": 0}}, "RPBE against r²SCAN+rVV10": {"on_each_member's_sign": {"agree": 5, "disagree": 0}, "on_each_pair's_order": {"agree": 10, "disagree": 0}, "mean_difference": -0.224, "mean_absolute_difference_as_percent_of_the_mean_size": 17.9, "mean_absolute_difference_in_changes_between_members_as_percent_of_their_mean_size": 15.9}, "rev-vdW-DF2 against r²SCAN+rVV10": {"on_each_member's_sign": {"agree": 5, "disagree": 0}, "on_each_pair's_order": {"agree": 10, "disagree": 0}, "mean_difference": -0.022, "mean_absolute_difference_as_percent_of_the_mean_size": 2.1, "mean_absolute_difference_in_changes_between_members_as_percent_of_their_mean_size": 18.3}, "HSE06 against r²SCAN+rVV10": {"on_each_member's_sign": {"agree": 5, "disagree": 0}, "on_each_pair's_order": {"agree": 10, "disagree": 0}, "mean_difference": 0.274, "mean_absolute_difference_as_percent_of_the_mean_size": 21.9, "mean_absolute_difference_in_changes_between_members_as_percent_of_their_mean_size": 9.8}}}, {"quantity": "the rise of the vacuum level over the slab's inside, in eV", "methods_and_checks": ["r²SCAN+rVV10, on the lowest structures that a search on learned potentials and DFT's relaxations found. A mean or a change counts from the starting surface. RPBE, rev-vdW-DF2 and HSE06 are single points on the r²SCAN+rVV10 structures and lattice, and of those only rev-vdW-DF2 has dispersion. The cell keeps the untreated lattice, so a modified layer can be strained. Energies have no zero-point, thermal or spin–orbit terms, and none is a barrier. These values haven't been checked against measurements."], "members": [{"member": "0.7 per nm², or 1/16 for each (1×1) cell of the unreconstructed face", "r²SCAN+rVV10": 0.07, "RPBE": 0.07, "rev-vdW-DF2": 0.07, "HSE06": 0.08}, {"member": "2.9 per nm², or 1/4 for each (1×1) cell of the unreconstructed face", "r²SCAN+rVV10": 0.29, "RPBE": 0.28, "rev-vdW-DF2": 0.27, "HSE06": 0.32}, {"member": "5.7 per nm², or 1/2 for each (1×1) cell of the unreconstructed face", "r²SCAN+rVV10": 0.64, "RPBE": 0.61, "rev-vdW-DF2": 0.61, "HSE06": 0.72}, {"member": "8.6 per nm², or 3/4 for each (1×1) cell of the unreconstructed face", "r²SCAN+rVV10": 1.04, "RPBE": 0.98, "rev-vdW-DF2": 1.01, "HSE06": 1.17}, {"member": "11.5 per nm², or 1 for each (1×1) cell of the unreconstructed face", "r²SCAN+rVV10": 1.48, "RPBE": 1.38, "rev-vdW-DF2": 1.47, "HSE06": 1.7}], "agreement": {"margin": 0.03, "all methods": {"on_each_member's_sign": {"agree": 5, "disagree": 0}, "on_each_pair's_order": {"agree": 10, "disagree": 0}}, "RPBE against r²SCAN+rVV10": {"on_each_member's_sign": {"agree": 5, "disagree": 0}, "on_each_pair's_order": {"agree": 10, "disagree": 0}, "mean_difference": -0.04, "mean_absolute_difference_as_percent_of_the_mean_size": 5.7, "mean_absolute_difference_in_changes_between_members_as_percent_of_their_mean_size": 7.0}, "rev-vdW-DF2 against r²SCAN+rVV10": {"on_each_member's_sign": {"agree": 5, "disagree": 0}, "on_each_pair's_order": {"agree": 10, "disagree": 0}, "mean_difference": -0.018, "mean_absolute_difference_as_percent_of_the_mean_size": 2.6, "mean_absolute_difference_in_changes_between_members_as_percent_of_their_mean_size": 2.2}, "HSE06 against r²SCAN+rVV10": {"on_each_member's_sign": {"agree": 5, "disagree": 0}, "on_each_pair's_order": {"agree": 10, "disagree": 0}, "mean_difference": 0.094, "mean_absolute_difference_as_percent_of_the_mean_size": 13.4, "mean_absolute_difference_in_changes_between_members_as_percent_of_their_mean_size": 14.6}}}, {"quantity": "the energy to take off MoO₃(g), in eV", "methods_and_checks": ["r²SCAN+rVV10. Each value is one local removal from the lowest structure that a search found, with ligands from within 5 Å. What stays behind was only relaxed, so a value is an upper bound, and can jump by several eV between members with the atom that was within reach and how well its hole heals. All the methods share those structures, so their agreement doesn't make such a jump a trend in etching. None has been checked against a measurement. RPBE, rev-vdW-DF2 and HSE06 are single points on the r²SCAN+rVV10 structures and lattice, and of those only rev-vdW-DF2 has dispersion. The cell keeps the untreated lattice, so a modified layer can be strained. Energies have no zero-point, thermal or spin–orbit terms, and none is a barrier."], "members": [{"member": "2.9 per nm², or 1/4 for each (1×1) cell of the unreconstructed face", "note": "Bonds cut: 6 Mo–S and 9 Mo–O. It had none of its 3 ligands, and took 3 from other atoms. With the rest in its lowest known form it would be 12.64 eV in r²SCAN+rVV10.", "r²SCAN+rVV10": 15.79, "RPBE": 12.55, "rev-vdW-DF2": 14.85, "HSE06": 15.37}, {"member": "5.7 per nm², or 1/2 for each (1×1) cell of the unreconstructed face", "note": "Bonds cut: 4 Mo–S and 7 Mo–O. It had 2 of its 3 ligands, and took 1 from other atoms. Its own record lists a doubt.", "r²SCAN+rVV10": 12.44, "RPBE": 9.7, "rev-vdW-DF2": 11.84, "HSE06": 11.54}, {"member": "8.6 per nm², or 3/4 for each (1×1) cell of the unreconstructed face", "note": "Bonds cut: 3 Mo–S and 6 Mo–O. It had 3 of its 3 ligands already. Its own record lists a doubt.", "r²SCAN+rVV10": 10.88, "RPBE": 8.53, "rev-vdW-DF2": 10.5, "HSE06": 9.57}, {"member": "11.5 per nm², or 1 for each (1×1) cell of the unreconstructed face", "note": "Bonds cut: 3 Mo–S and 6 Mo–O. It had 3 of its 3 ligands already. Its own record lists a doubt.", "r²SCAN+rVV10": 10.6, "RPBE": 8.48, "rev-vdW-DF2": 10.29, "HSE06": 9.13}], "agreement": {"margin": 0.03, "all methods": {"on_each_member's_sign": {"agree": 4, "disagree": 0}, "on_each_pair's_order": {"agree": 6, "disagree": 0}}, "RPBE against r²SCAN+rVV10": {"on_each_member's_sign": {"agree": 4, "disagree": 0}, "on_each_pair's_order": {"agree": 6, "disagree": 0}, "mean_difference": -2.61, "mean_absolute_difference_as_percent_of_the_mean_size": 21.0, "mean_absolute_difference_in_changes_between_members_as_percent_of_their_mean_size": 21.9}, "rev-vdW-DF2 against r²SCAN+rVV10": {"on_each_member's_sign": {"agree": 4, "disagree": 0}, "on_each_pair's_order": {"agree": 6, "disagree": 0}, "mean_difference": -0.558, "mean_absolute_difference_as_percent_of_the_mean_size": 4.5, "mean_absolute_difference_in_changes_between_members_as_percent_of_their_mean_size": 12.3}, "HSE06 against r²SCAN+rVV10": {"on_each_member's_sign": {"agree": 4, "disagree": 0}, "on_each_pair's_order": {"agree": 6, "disagree": 0}, "mean_difference": -1.02, "mean_absolute_difference_as_percent_of_the_mean_size": 8.2, "mean_absolute_difference_in_changes_between_members_as_percent_of_their_mean_size": 20.8}}}, {"quantity": "the energy to take off SO₂(g), in eV", "methods_and_checks": ["r²SCAN+rVV10. Each value is one local removal from the lowest structure that a search found, with ligands from within 5 Å. What stays behind was only relaxed, so a value is an upper bound, and can jump by several eV between members with the atom that was within reach and how well its hole heals. All the methods share those structures, so their agreement doesn't make such a jump a trend in etching. None has been checked against a measurement. RPBE, rev-vdW-DF2 and HSE06 are single points on the r²SCAN+rVV10 structures and lattice, and of those only rev-vdW-DF2 has dispersion. The cell keeps the untreated lattice, so a modified layer can be strained. Energies have no zero-point, thermal or spin–orbit terms, and none is a barrier."], "members": [{"member": "2.9 per nm², or 1/4 for each (1×1) cell of the unreconstructed face", "note": "Bonds cut: 3 Mo–S and 6 Mo–O. It had none of its 2 ligands, and took 2 from other atoms.", "r²SCAN+rVV10": 8.9, "RPBE": 6.81, "rev-vdW-DF2": 8.49, "HSE06": 8.15}, {"member": "5.7 per nm², or 1/2 for each (1×1) cell of the unreconstructed face", "note": "Bonds cut: 3 Mo–S and 6 Mo–O. It had none of its 2 ligands, and took 2 from other atoms.", "r²SCAN+rVV10": 9.01, "RPBE": 7.07, "rev-vdW-DF2": 8.6, "HSE06": 8.2}, {"member": "8.6 per nm², or 3/4 for each (1×1) cell of the unreconstructed face", "note": "Bonds cut: 6 Mo–O and 3 Mo–S. It had none of its 2 ligands, and took 2 from other atoms.", "r²SCAN+rVV10": 9.02, "RPBE": 7.17, "rev-vdW-DF2": 8.6, "HSE06": 8.17}], "agreement": {"margin": 0.03, "all methods": {"on_each_member's_sign": {"agree": 3, "disagree": 0}, "on_each_pair's_order": {"agree": 1, "disagree": 0, "too_close_to_tell": 2}}, "RPBE against r²SCAN+rVV10": {"on_each_member's_sign": {"agree": 3, "disagree": 0}, "on_each_pair's_order": {"agree": 2, "disagree": 0, "too_close_to_tell": 1}, "mean_difference": -1.96, "mean_absolute_difference_as_percent_of_the_mean_size": 21.8, "mean_absolute_difference_in_changes_between_members_as_percent_of_their_mean_size": 200.0}, "rev-vdW-DF2 against r²SCAN+rVV10": {"on_each_member's_sign": {"agree": 3, "disagree": 0}, "on_each_pair's_order": {"agree": 2, "disagree": 0, "too_close_to_tell": 1}, "mean_difference": -0.413, "mean_absolute_difference_as_percent_of_the_mean_size": 4.6, "mean_absolute_difference_in_changes_between_members_as_percent_of_their_mean_size": 8.3}, "HSE06 against r²SCAN+rVV10": {"on_each_member's_sign": {"agree": 3, "disagree": 0}, "on_each_pair's_order": {"agree": 1, "disagree": 0, "too_close_to_tell": 2}, "mean_difference": -0.803, "mean_absolute_difference_as_percent_of_the_mean_size": 8.9, "mean_absolute_difference_in_changes_between_members_as_percent_of_their_mean_size": 83.3}}}]}